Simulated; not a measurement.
{"material": "P6₃/mmc VP(10-10) on Pmc2₁ ScAlN₂(100) [wurtzite (11-20)]", "family": "metals on semiconductors and insulators", "design": {"substrate": "ScAlN2", "film": "VP", "fit": 1}, "method": "One abrupt interface between two stoichiometric slabs in vacuum, at 0 K, with the film strained to the substrate. Indices are on the axes of each space group's standard setting. Each crystal was relaxed beforehand in r²SCAN+rVV10 in VASP. The learned potential PET-MAD ranked its faces and endings, and with D3 chose the arrangement, and but for magnetic metals and some other magnets set the film's thinning and inner displacements and each slab's far face, which DFT holds as they are. r²SCAN+rVV10 in our DFT code (PAW, 480 eV, dipole correction) relaxed up to 6 Å on each side of the interface, and the same atoms of each slab alone, for up to three pairs of endings. The values are those of the pair with the highest work of separation less the cost of its two cuts, which is the potential's less what the bare slabs gain in DFT. Band edges are those of the unstrained bulk crystals in HSE06, plus any spin–orbit shift from r²SCAN in VASP, lined up by the atoms' potentials in each slab's middle, and followed to the interface along any field there.", "check_against_measurements": {"summary": "The barriers were compared with published measurements on 249 pairs, whatever face was measured and with a pair's two barriers related by its measured gap, and were 0.45 eV off for electrons and 0.53 for holes (root mean square), with the largest misses on wide gaps. Their differences between two substrates under one metal beat predicting none, though for electrons only narrowly without the gaps of over 5 eV, but those between two metals on one substrate didn't: they were 0.44 eV off against 0.38, though 70% of those measured at 0.2 eV or more had the right sign. The works were compared with those of 62 pairs, mostly from liquid drops on ceramics or glass and then raised by 28% (the median by which the solid metals' calculated surface energies exceed their liquids' measured surface tensions), and were 0.76 J/m² too high on average, most of all on nitrides, SiC and diamond, and their differences were worse than predicting none (1.04 against 0.54 J/m²). The dipole is unchecked. Where two metals' barriers were calculated to differ by 0.65 eV or more, the measured difference was typically a third of that, so a ranking of metals is the calculation's, and may not hold in real contacts. The 25 electron barriers that were calculated at 0.6 eV or less, with 1.5 eV or more for holes, were 0.5 eV too low on average. About a fifth of the library was added after this comparison: most of its magnets, ordered alloys and semimetals, every crystal of over 24 atoms, and those with Pr, Nd or a noble gas. Eleven electron barriers with those metals, seven of them Cr's, were then 0.77 eV off, or 0.43 without Cr on BN, which was 2.2 eV too low. Three more were stopped unfinished.", "properties": {"electron barrier": {"bar": "missed, with an error in a change of substrate of 0.63 eV, against a bar of 0.40 and 1.31 for predicting no change", "least_change_taken_as_resolved": "0.65 eV"}, "hole barrier": {"bar": "missed, with an error in a change of substrate of 0.80 eV, against a bar of 0.40 and 1.71 for predicting no change", "least_change_taken_as_resolved": "0.8 eV"}}, "failed": {"a barrier's change between two metals on one substrate": "an error of 0.44 eV, against a bar of 0.40 and 0.38 for predicting no change", "work of separation": "an error in a change of 1.04 J/m², against a bar of 0.45 and 0.54 for predicting no change"}}, "known_limit": "Against measurements of liquid metals on crystals with a gap, this method's works of separation did worse than predicting no change. They are those of ideal, clean faces, and can be many times the measured ones, above all on diamond, SiC and nitrides.", "warnings": ["Under this face, ScAlN₂'s ordered cell has planes with unlike shares of Sc and Al, where a random alloy's are alike. So its bare levels and the values belong to this ordering and ending, and needn't be the alloy's.", "ScAlN₂ is a small ordered cell, which stands for a crystal whose mixed atoms are usually disordered. Its gap and band edges may differ from a random one's by a few tenths of an eV.", "Nothing tests how far the two crystals would react in time, or whether this interface could be grown. Other faces, endings or oxygen contents can give very different values."], "caution": "Some of these results are doubtful; see the notes after them.", "substrate": {"formula": "ScAlN2", "space_group": "Pmc2_1", "lattice_lengths_A": [3.322, 5.916, 4.934], "face": "(100)", "cells_in_the_ending": 1, "outer_planes_before_relaxing": "Al₂N₂, Sc₂N₂ at 1.7 Å", "on_the_relaxed_bare_face": "each element's outermost atom lies at a depth of 0.0 Å for N, 0.3 Å for Al and 1.6 Å for Sc", "hse06_gap_eV": 4.21, "r2scan_rvv10_gap_without_spin_orbit_coupling_eV": 3.37, "spin_orbit_coupling_included": false, "bare_ionisation_energy_eV": 6.84, "bare_electron_affinity_eV": 2.63}, "film": {"formula": "VP", "space_group": "P6_3/mmc", "lattice_lengths_A": [3.137, 3.137, 6.195], "face": "(10-10)", "cells_in_the_ending": 1, "outer_planes_before_relaxing": "P, V₂ at 0.9 Å, P at 1.8 Å, P at 2.7 Å", "on_the_relaxed_bare_face": "each element's outermost atom lies at a depth of 0.0 Å for P and 1.0 Å for V", "note": "The lattice lengths are the unstrained crystal's, and the bare levels the strained film's.", "bare_work_function_eV": 4.97}, "fit": "3 cells of VP(10-10) on 2 of ScAlN₂(100), with [0001] along [010], in 58.4 Å² and 156 atoms; the film is strained by +4.8% and −4.5% in the plane and +0.6% along its normal", "values": {"electron_barrier_eV": 1.67, "hole_barrier_eV": 2.54, "work_of_separation_J_per_m2": 1.87, "shortest_distance_across_A": 1.78, "interface_dipole_eV": 0.67}, "standard_errors": {}, "definitions": {"electron_barrier_eV": "The substrate's conduction edge less the Fermi level.", "hole_barrier_eV": "The Fermi level less the substrate's valence edge.", "work_of_separation_J_per_m2": "The energy to part the interface into two relaxed slabs, with the film still strained.", "shortest_distance_across_A": "The shortest distance between an atom of the substrate and one of the film.", "interface_dipole_eV": "How far joining raises the film's levels against the substrate's, from where a common vacuum level puts them."}, "search": ["the learned potential PET-MAD, with D3's dispersion, relaxed 32 placings of 2 pairs of endings, and has a work of separation of 1.94 J/m² for this one", "ScAlN₂ ends, before relaxing and in one cell of its face, in Al₂N₂, Sc₂N₂ at 1.7 Å", "VP ends, before relaxing and in one cell of its face, in P, V₂ at 0.9 Å, P at 1.8 Å, P at 2.7 Å", "ScAlN₂'s indices are on its ordered cell's axes, and its (100) is the (11-20) face of its parent wurtzite"], "other_endings": ["in the same DFT with ScAlN₂ ending in Sc₂N₂, Al₂N₂ at 1.7 Å, which ranks 0.29 J/m² behind: electron barrier 2.02 eV, hole barrier 2.19 eV, dipole +3.23 eV and work of separation 1.58 J/m², with a bare ionisation energy of 3.92 eV for ScAlN₂ and P–N nearest across (its joined cell's furthest atom, of V, moved 0.98 Å; less sure, for states deep in a bare slab's gap)"], "bonding": "shortest distance across 1.78 Å (P–N, the film's atom first); contacts within 1.17 times their covalent radii and 0.7 Å of both atoms' shortest: P–N 1.7 per nm² at 1.78 Å, V–N 8.6 per nm² at 2.01–2.60 Å, P–Al 3.4 per nm² at 2.37–2.39 Å, V–Al 6.9 per nm² at 2.62–2.79 Å, P–Sc 1.7 per nm² at 2.88 Å", "structure": {"cell_A": [[0.0, 5.916, 0.0], [-9.868, 0.0, 0.0], [0.0, 0.0, 46.08]], "symbols": "Sc Sc N N Al Al N N Sc Sc N N Al Al N N Sc Sc N N Al Al N N Sc Sc N N Al Al N N Sc Sc N N Al Al N N Sc Sc N N Al Al N N Sc Sc N N Al Al N N Sc Sc N N Al Al N N Sc Sc N N Al Al N N Sc Sc N N Al Al N N Sc Sc N N Al Al N N Sc Sc N N Al Al N N P V V P P V V P P V V P P V V P P V V P P V V P P V V P P V V P P V V P P V V P P V V P P V V P P V V P P V V P P V V P", "substrate_atoms": 96, "positions_from_the_learned_potential_A": [[-0.03, 4.91, 6.87], [-2.5, 1.01, 6.87], [-2.86, 4.94, 7.01], [-0.39, 0.98, 7.01], [-2.41, 3.93, 8.55], [-4.88, 1.99, 8.55], [-0.51, 3.79, 8.51], [-2.98, 2.12, 8.51], [-0.01, 4.88, 10.22], [-2.48, 1.04, 10.21], [-2.78, 4.83, 10.24], [-0.31, 1.09, 10.24], [-2.38, 3.9, 11.88], [-4.84, 2.01, 11.88], [-0.5, 3.78, 11.88], [-2.96, 2.13, 11.88], [-0.0, 4.88, 13.54], [-2.47, 1.04, 13.54], [-2.77, 4.83, 13.54], [-0.31, 1.09, 13.54], [-2.38, 3.9, 15.2], [-4.84, 2.01, 15.2], [-0.5, 3.78, 15.2], [-2.96, 2.13, 15.2], [-0.0, 4.88, 16.86], [-2.47, 1.04, 16.86], [-2.77, 4.83, 16.86], [-0.31, 1.09, 16.86], [-2.38, 3.9, 18.52], [-4.84, 2.01, 18.52], [-0.5, 3.78, 18.52], [-2.96, 2.13, 18.52], [-0.0, 4.88, 20.18], [-2.47, 1.04, 20.18], [-2.77, 4.83, 20.18], [-0.31, 1.09, 20.18], [-2.36, 3.89, 21.84], [-4.85, 2.04, 21.76], [-0.47, 3.83, 21.97], [-2.95, 2.1, 21.9], [-0.04, 4.8, 23.79], [-2.43, 0.94, 23.51], [-2.82, 4.78, 23.49], [-0.28, 1.04, 23.44], [-2.93, 3.66, 25.1], [-5.17, 1.89, 24.85], [-1.06, 3.37, 25.46], [-3.37, 1.64, 25.3], [-4.97, 4.91, 6.87], [-7.43, 1.01, 6.87], [-7.79, 4.94, 7.01], [-5.33, 0.98, 7.01], [-7.35, 3.93, 8.55], [-9.82, 1.99, 8.55], [-5.45, 3.79, 8.51], [-7.92, 2.12, 8.51], [-4.94, 4.88, 10.22], [-7.41, 1.04, 10.21], [-7.71, 4.83, 10.24], [-5.25, 1.09, 10.24], [-7.31, 3.9, 11.88], [-9.78, 2.01, 11.88], [-5.43, 3.78, 11.88], [-7.9, 2.13, 11.88], [-4.94, 4.88, 13.54], [-7.4, 1.04, 13.54], [-7.71, 4.83, 13.54], [-5.24, 1.09, 13.54], [-7.31, 3.9, 15.2], [-9.78, 2.01, 15.2], [-5.43, 3.78, 15.2], [-7.9, 2.13, 15.2], [-4.94, 4.88, 16.86], [-7.4, 1.04, 16.86], [-7.71, 4.83, 16.86], [-5.24, 1.09, 16.86], [-7.31, 3.9, 18.52], [-9.78, 2.01, 18.52], [-5.43, 3.78, 18.52], [-7.9, 2.13, 18.52], [-4.94, 4.88, 20.18], [-7.4, 1.04, 20.18], [-7.71, 4.83, 20.18], [-5.24, 1.09, 20.18], [-7.34, 3.89, 21.82], [-9.79, 2.03, 21.8], [-5.45, 3.8, 21.83], [-7.93, 2.12, 21.84], [-4.97, 4.95, 23.43], [-7.54, 1.01, 23.51], [-7.7, 4.81, 23.49], [-5.43, 1.08, 23.25], [-7.06, 4.04, 25.1], [-9.72, 2.03, 25.0], [-5.08, 3.73, 25.12], [-7.87, 2.37, 25.16], [-2.82, 3.24, 39.21], [-1.17, 1.84, 38.14], [-1.17, 4.63, 38.14], [-2.82, 0.28, 37.45], [-1.17, 3.24, 36.34], [-2.82, 1.74, 35.51], [-2.81, 4.73, 35.51], [-4.46, 0.28, 34.6], [-2.81, 3.24, 33.65], [-1.17, 1.76, 32.76], [-1.17, 4.72, 32.76], [-2.81, 0.28, 31.87], [-1.18, 3.24, 30.91], [-2.81, 1.75, 29.96], [-2.81, 4.71, 30.01], [-4.47, 0.23, 29.13], [-2.83, 3.26, 28.13], [-1.12, 1.77, 27.38], [-1.16, 4.64, 27.14], [-2.83, 0.38, 26.4], [-6.11, 3.24, 39.21], [-4.46, 1.84, 38.14], [-4.46, 4.63, 38.14], [-6.11, 0.28, 37.45], [-4.46, 3.24, 36.34], [-6.1, 1.74, 35.51], [-6.1, 4.73, 35.51], [-7.75, 0.28, 34.6], [-6.1, 3.24, 33.65], [-4.46, 1.76, 32.76], [-4.46, 4.72, 32.76], [-6.1, 0.28, 31.87], [-4.45, 3.24, 30.91], [-6.07, 1.77, 30.03], [-6.13, 4.71, 30.0], [-7.75, 0.35, 29.19], [-6.11, 3.21, 28.13], [-4.42, 1.71, 27.42], [-4.51, 4.69, 27.18], [-6.15, 0.26, 26.36], [-9.4, 3.24, 39.21], [-7.75, 1.84, 38.14], [-7.75, 4.63, 38.14], [-9.4, 0.28, 37.45], [-7.75, 3.24, 36.34], [-9.39, 1.74, 35.51], [-9.39, 4.73, 35.51], [-1.17, 0.28, 34.6], [-9.39, 3.24, 33.65], [-7.75, 1.76, 32.76], [-7.75, 4.72, 32.76], [-9.39, 0.28, 31.87], [-7.75, 3.23, 30.92], [-9.44, 1.76, 30.01], [-9.38, 4.72, 30.03], [-1.16, 0.24, 29.11], [-9.37, 3.25, 28.17], [-7.8, 1.77, 27.19], [-7.74, 4.79, 27.54], [-9.37, 0.13, 26.4]], "relaxed_positions_A": [[-0.03, 4.91, 6.87], [-2.5, 1.01, 6.87], [-2.86, 4.94, 7.01], [-0.39, 0.98, 7.01], [-2.41, 3.93, 8.55], [-4.88, 1.99, 8.55], [-0.51, 3.79, 8.51], [-2.98, 2.12, 8.51], [-0.01, 4.88, 10.22], [-2.48, 1.04, 10.21], [-2.78, 4.83, 10.24], [-0.31, 1.09, 10.24], [-2.38, 3.9, 11.88], [-4.84, 2.01, 11.88], [-0.5, 3.78, 11.88], [-2.96, 2.13, 11.88], [-0.0, 4.88, 13.54], [-2.47, 1.04, 13.54], [-2.77, 4.83, 13.54], [-0.31, 1.09, 13.54], [-2.38, 3.9, 15.2], [-4.84, 2.01, 15.2], [-0.5, 3.78, 15.2], [-2.96, 2.13, 15.2], [-0.0, 4.88, 16.86], [-2.47, 1.04, 16.86], [-2.77, 4.83, 16.86], [-0.31, 1.09, 16.86], [-2.38, 3.9, 18.52], [-4.84, 2.01, 18.52], [-0.5, 3.78, 18.52], [-2.96, 2.13, 18.52], [-0.0, 4.88, 20.18], [-2.47, 1.04, 20.18], [-2.77, 4.83, 20.18], [-0.31, 1.09, 20.18], [-2.35, 3.89, 21.84], [-4.85, 2.04, 21.76], [-0.46, 3.83, 21.96], [-2.95, 2.1, 21.89], [-0.04, 4.8, 23.81], [-2.44, 0.92, 23.51], [-2.84, 4.77, 23.46], [-0.3, 1.03, 23.43], [-2.95, 3.65, 25.07], [-5.13, 1.87, 24.84], [-1.05, 3.38, 25.44], [-3.34, 1.67, 25.28], [-4.97, 4.91, 6.87], [-7.43, 1.01, 6.87], [-7.79, 4.94, 7.01], [-5.33, 0.98, 7.01], [-7.35, 3.93, 8.55], [-9.82, 1.99, 8.55], [-5.45, 3.79, 8.51], [-7.92, 2.12, 8.51], [-4.94, 4.88, 10.22], [-7.41, 1.04, 10.21], [-7.71, 4.83, 10.24], [-5.25, 1.09, 10.24], [-7.31, 3.9, 11.88], [-9.78, 2.01, 11.88], [-5.43, 3.78, 11.88], [-7.9, 2.13, 11.88], [-4.94, 4.88, 13.54], [-7.4, 1.04, 13.54], [-7.71, 4.83, 13.54], [-5.24, 1.09, 13.54], [-7.31, 3.9, 15.2], [-9.78, 2.01, 15.2], [-5.43, 3.78, 15.2], [-7.9, 2.13, 15.2], [-4.94, 4.88, 16.86], [-7.4, 1.04, 16.86], [-7.71, 4.83, 16.86], [-5.24, 1.09, 16.86], [-7.31, 3.9, 18.52], [-9.78, 2.01, 18.52], [-5.43, 3.78, 18.52], [-7.9, 2.13, 18.52], [-4.94, 4.88, 20.18], [-7.4, 1.04, 20.18], [-7.71, 4.83, 20.18], [-5.24, 1.09, 20.18], [-7.34, 3.89, 21.83], [-9.79, 2.03, 21.81], [-5.45, 3.8, 21.82], [-7.92, 2.11, 21.85], [-4.99, 4.94, 23.44], [-7.53, 1.0, 23.54], [-7.69, 4.8, 23.48], [-5.43, 1.08, 23.23], [-7.06, 4.04, 25.12], [-9.75, 2.0, 25.01], [-5.09, 3.71, 25.1], [-7.91, 2.38, 25.19], [-2.8, 3.25, 39.27], [-1.16, 1.85, 38.2], [-1.16, 4.65, 38.2], [-2.8, 0.29, 37.51], [-1.15, 3.25, 36.4], [-2.8, 1.76, 35.57], [-2.8, 4.75, 35.57], [-4.44, 0.29, 34.66], [-2.8, 3.25, 33.71], [-1.15, 1.77, 32.82], [-1.15, 4.73, 32.82], [-2.8, 0.29, 31.93], [-1.16, 3.26, 30.96], [-2.79, 1.76, 30.02], [-2.81, 4.72, 30.08], [-4.44, 0.25, 29.18], [-2.78, 3.26, 28.19], [-1.08, 1.76, 27.46], [-1.28, 4.63, 27.0], [-2.79, 0.41, 26.41], [-6.09, 3.25, 39.27], [-4.45, 1.85, 38.2], [-4.45, 4.65, 38.2], [-6.09, 0.29, 37.51], [-4.44, 3.25, 36.4], [-6.09, 1.76, 35.57], [-6.09, 4.75, 35.57], [-7.73, 0.29, 34.66], [-6.08, 3.25, 33.71], [-4.44, 1.77, 32.82], [-4.44, 4.73, 32.82], [-6.08, 0.29, 31.93], [-4.43, 3.25, 30.97], [-6.03, 1.78, 30.06], [-6.11, 4.72, 30.05], [-7.73, 0.36, 29.24], [-6.08, 3.23, 28.14], [-4.35, 1.73, 27.49], [-4.4, 4.71, 27.2], [-6.08, 0.28, 26.36], [-9.38, 3.25, 39.27], [-7.74, 1.85, 38.2], [-7.73, 4.65, 38.2], [-9.38, 0.29, 37.51], [-7.73, 3.25, 36.4], [-9.38, 1.76, 35.57], [-9.38, 4.75, 35.57], [-1.15, 0.29, 34.66], [-9.37, 3.25, 33.71], [-7.73, 1.77, 32.82], [-7.73, 4.73, 32.82], [-9.37, 0.29, 31.93], [-7.73, 3.23, 30.96], [-9.44, 1.78, 30.01], [-9.34, 4.73, 30.11], [-1.15, 0.23, 29.14], [-9.35, 3.31, 28.19], [-7.82, 1.81, 27.14], [-7.66, 4.87, 27.53], [-9.37, 0.09, 26.37]], "largest_force_eV_per_A": 0.07}, "notes_on_the_results": {"warnings": ["The slab of ScAlN₂ carries a field, by which its levels are put 0.14 eV lower at the interface than in its middle. The values are less sure for that."]}, "run_times": ["structure search with the learned potential PET-MAD and D3 (156 atoms): 194 s on 16 vCPUs (Intel Xeon).", "r²SCAN+rVV10 potentials and edges of a bulk crystal in our DFT code (8 atoms): 4 s on 16 vCPUs (AMD EPYC).", "HSE06 band edges of a bulk crystal in our DFT code (8 atoms): 5 s on 16 vCPUs (AMD EPYC).", "r²SCAN+rVV10 relaxation of a slab in our DFT code, 5 runs (60 to 156 atoms): 74 to 805 s each on 16 vCPUs (Intel Xeon).", "r²SCAN+rVV10 single point of a slab in our DFT code, 5 runs (60 to 156 atoms): 70 to 523 s each on 16 vCPUs (Intel Xeon)."]}